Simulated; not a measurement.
{"formula": "Y3Pt7Au2", "space_group": "R-3m", "property": "orbital make-up of the electronic states", "method": {"name": "r²SCAN, with Löwdin's projections of the states", "program": "our DFT code", "known_error": "In our tests on 61 crystals, our DFT code and VASP agreed within 0.05 eV on a centre and 1 point on a share nine times in ten, but another choice of orbitals often changes a share by 10 to 60% of itself, and typically moves a centre by 0.1 eV, or by 0.3 for an early metal's d and 0.7 for a metal's p."}, "notes": ["Our DFT code projects the states on free atoms' orbitals, made orthogonal by Löwdin's method, and our own script averages over energy, so counts and shares are approximate.", "A shell's centre is the mean energy of the middle 80% of its filled states, over all its element's atoms, and its marks are the means around their 10% and 90% points. Its count includes its share of the bonds, so a formally empty shell has one too.", "Energies are from the Fermi level, and states are counted down to −12 eV, or −17 for Y 4d. A shell may have gaps between its marks, so its centre is a mean and needn't be a level. Weight in a distant band can pull a mark far out, and the centre too.", "Densities of states are of both spins, and are converged to about 5%, except beside narrow peaks and in dips. Those at the Fermi level are averaged over about 0.1 eV, so beside a steep edge they take in its tail.", "The rest of the states lies in shells that aren't named, such as most elements' outer s, or in no orbital, as between the atoms. Most metals' empty p shells aren't projected on, so their neighbours' counts and shares take in part of that weight.", "The d shell of Y is wide enough to take in part of the neighbours' states, so its weight in the filled states and at the Fermi level can be too high.", "These states are calculated without spin–orbit coupling, which would split Au 5d and Pt 5d."], "values": {"filled_shells": {"Y 4d": {"electrons_per_atom": 2.0, "centre_eV": -3.19, "lower_mark_eV": -6.1, "upper_mark_eV": -0.4}, "Pt 5d": {"electrons_per_atom": 9.0, "centre_eV": -3.46, "lower_mark_eV": -5.8, "upper_mark_eV": -1.2}, "Au 5d": {"electrons_per_atom": 9.6, "centre_eV": -4.88, "lower_mark_eV": -6.4, "upper_mark_eV": -2.6}}, "states_at_the_fermi_level_per_eV_per_atom": 0.54, "mean_states_per_eV_per_atom_in_ranges_from_the_fermi_level": {"−1.5 to 0 eV": 0.67, "−0.3 to 0 eV": 0.76, "0 to 0.3 eV": 0.41, "0 to 1.5 eV": 0.49}, "shares_at_the_fermi_level_percent": {"Pt 5d": 49, "Y 4d": 22, "Au 5d": 3, "the rest": 26}, "states_at_the_fermi_level_per_eV_per_atom_of_its_element": {"Y 4d": 0.47, "Pt 5d": 0.45, "Au 5d": 0.098}}, "structure": {"cell": {"a": 5.419, "c": 26.531}, "sites": [["Y", "3a", 0, 0, 0], ["Y", "6c", 0, 0, 0.1395], ["Pt", "3b", 0, 0, 0.5], ["Pt", "18h", 0.1643, 0.8357, 0.2466], ["Au", "6c", 0, 0, 0.3336]], "relaxed_in": "r²SCAN", "starting_structure": "a guess, made by putting other elements into a known structure and scaling its cell"}, "ground_state": {"method": "r²SCAN", "program": "our DFT code", "energy_above_hull_meV_per_atom": 80, "magnetic_order": "none"}, "notes_on_the_results": {"notes": ["Within 1.5 eV of the Fermi level the density of states, per eV and atom and averaged over about 0.1 eV, is highest (1.31) at the lower end of that range. Within 1.5 eV of the Fermi level it is lowest (0.29) at −0.80 eV."]}, "run_times": {"this_property": ["Our DFT code, r²SCAN single point with density of states (12 atoms, 8×8×8 k-mesh, 14×14×14 k-mesh for the density of states): 45 s on 16 vCPUs (AMD EPYC)."]}}